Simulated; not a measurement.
{"property": "segregation of a dopant, solute or vacancy to a planar fault", "host": "InAs", "host_structure": "zinc-blende", "fault": "coherent twin boundary on (1 1 1)", "guest": "Sn on a site of As, at a charge of −1", "series": ["Guests on sites of As at the coherent twin boundary on (1 1 1) in zinc-blende InAs"], "definition": "A segregation energy is that of the cell with the guest at a site, less that with it at the reference, 8.4 Å from the fault's middle. A negative one means that the fault binds the guest. The twin is a rotated one, which keeps the crystal's polarity. The cell has a uniform background of opposite charge, and no free carriers. The record is for this charge alone, which needn't be the stable one. The fault is polar: in r²SCAN an electron's potential energy steps by +0.012 eV across it, as the height rises towards the cation face. So a negative guest lies 0.012 eV higher anywhere above the fault, until free carriers screen the step. Its energies are shifted to count from the crystal on the other side, with the repeated cell's own field taken out. Every method takes r²SCAN's step, so they agree more than they otherwise would.", "method": "r²SCAN, with plane waves and PAW, in a fixed periodic cell of 240 sites, in which the faults lie 18 Å apart and the guest 15.0 Å from its images. The learned potential PET-MAD, which knows no charge, relaxed 20 starts, with the guest or its neighbours pushed off each site. r²SCAN relaxed every atom, from each ideal site, shaken and without symmetry. The plane waves faded out smoothly about a cutoff of 390 eV, with Gaussian smearing of 0.01 eV, and energies are taken to zero width. The k-mesh was 2×2×1, shifted off Γ. The DFT code's search for lower electronic states ran on each final structure, and included magnetic ones. HSE06 and PBEsol repeated the main sites as single points on r²SCAN's structures, at 300 and 300 eV. The structures were scaled by 0.996 for PBEsol, which brings the pure host to that functional's own volume. There is no spin–orbit coupling, and no vibration or temperature. Neighbours are listed out to 3.23 Å, or to 1.22 times the nearest one's distance if that is more.", "known_errors": "No segregation energy has been checked against a measurement. Wider or longer cells moved ten guests' energies by 0.003 eV (3%) on average, and at most by 0.019. A search with about three times the starts, and harder shakes, changed one of 32 cases drawn at random by over 0.01 eV: an interstitial H, by 0.08. None of those guests had a lone pair.", "segregation_energy_on_the_site_nearest_the_fault's_middle_eV": {"r2SCAN": 0.009, "HSE06": 0.01, "PBEsol": 0.01}, "agreement": "Every method is within 0.01 of zero.", "lowest_site_near_the_fault": {"height_ang": -2.21, "segregation_energy_eV": {"r2SCAN": 0.005, "HSE06": 0.004, "PBEsol": 0.004}}, "sites": [{"height_ang": 1.33, "segregation_energy_eV": {"r2SCAN": 0.009, "HSE06": 0.01, "PBEsol": 0.01}, "r2SCAN": {"without_the_guest": {"stacking": "hexagonal", "neighbours_ang": "3 In at 2.645, 1 In at 2.654", "bader_charge_e": -0.85}, "neighbours_ang": "3 In at 2.719, 1 In at 2.732", "move_off_the_site_ang": 0.0, "bader_charge_e": -0.29, "gap_on_a_mesh_that_misses_the_band_edges_eV": 0.93}}, {"height_ang": -2.21, "segregation_energy_eV": {"r2SCAN": 0.005, "HSE06": 0.004, "PBEsol": 0.004}, "r2SCAN": {"without_the_guest": {"stacking": "cubic", "neighbours_ang": "4 In at 2.647", "bader_charge_e": -0.85}, "neighbours_ang": "4 In at 2.721", "move_off_the_site_ang": 0.01, "bader_charge_e": -0.29, "gap_on_a_mesh_that_misses_the_band_edges_eV": 0.93}}, {"height_ang": 4.85, "segregation_energy_eV": {"r2SCAN": 0.013}, "r2SCAN": {"without_the_guest": {"stacking": "cubic", "neighbours_ang": "4 In at 2.645", "bader_charge_e": -0.84}, "neighbours_ang": "4 In at 2.719", "move_off_the_site_ang": 0.0, "bader_charge_e": -0.28, "gap_on_a_mesh_that_misses_the_band_edges_eV": 0.95}}, {"height_ang": -5.74, "segregation_energy_eV": {"r2SCAN": -0.001}, "r2SCAN": {"without_the_guest": {"stacking": "cubic", "neighbours_ang": "4 In at 2.645", "bader_charge_e": -0.84}, "neighbours_ang": "3 In at 2.718, 1 In at 2.722", "move_off_the_site_ang": 0.0, "bader_charge_e": -0.28, "gap_on_a_mesh_that_misses_the_band_edges_eV": 0.95}}, {"height_ang": 8.38, "role": "the reference", "stands_at_eV": 0.012, "r2SCAN": {"without_the_guest": {"stacking": "cubic", "neighbours_ang": "4 In at 2.645", "bader_charge_e": -0.84}, "neighbours_ang": "3 In at 2.718, 1 In at 2.722", "move_off_the_site_ang": 0.0, "bader_charge_e": -0.28, "gap_on_a_mesh_that_misses_the_band_edges_eV": 0.95}}], "clean_fault_r2SCAN": {"energy_mJ_per_m2": 13.7, "expansion_along_the_normal_ang": 0.008, "volume_for_each_site_ang3": 28.51}, "perfect_crystal_r2SCAN": {"space_group": "F-43m (216)", "unstrained_cell_to_which_the_indices_refer": {"a_ang": 6.109, "b_ang": 6.109, "c_ang": 6.109, "alpha": 90.0, "beta": 90.0, "gamma": 90.0}, "bulk_modulus_at_fixed_shape_and_sites_GPa": 57, "unstrained_gap_eV": 0.09}, "structures_r2SCAN": {"about": "The atoms are those nearest the guest, in Å from it, with z along the fault's normal.", "cell_ang": [[12.959, -7.482, 0.0], [0.0, 14.964, 0.0], [0.0, 0.0, 35.287]], "at_a_height_of_1.33_ang": ["Sn 0.000 0.000 0.000", "In 2.219 1.280 0.909", "In -0.002 -2.562 0.910", "In -2.219 1.281 0.911", "In 0.001 0.001 -2.732", "As 2.165 -3.789 0.008", "As -2.198 3.770 0.007", "As 2.200 3.770 0.007", "As -4.364 0.021 0.007", "As -2.166 -3.791 0.008", "As 4.367 0.019 0.007", "As 2.196 1.267 3.563", "As 0.001 -2.535 3.564", "As -2.195 1.267 3.565", "As 0.001 -2.508 -3.596", "As 2.174 1.255 -3.596", "As -2.172 1.255 -3.596"], "at_the_reference": ["Sn 0.000 0.000 0.000", "In 2.220 1.281 0.903", "In -0.002 -2.563 0.906", "In -2.220 1.281 0.905", "In -0.001 -0.001 -2.722", "As 2.169 -3.784 0.007", "As -4.364 0.013 0.008", "As -2.194 3.772 0.006", "As 2.194 3.773 0.007", "As 4.365 0.013 0.007", "As -2.171 -3.787 0.007", "As 2.194 1.267 3.559", "As -2.175 -1.255 -3.576", "As 2.175 -1.255 -3.576", "As 0.001 2.511 -3.576", "As -2.196 1.266 3.561", "As -0.001 -2.535 3.561"]}, "run_times": ["r²SCAN relaxation of the perfect crystal, in the DFT code (2 atoms): 10 s on 8 vCPUs (AMD EPYC).", "r²SCAN relaxation of a fault, with single points of it and of the perfect crystal, in the DFT code, 2 runs (20 to 40 atoms): 141 to 866 s each on 16 vCPUs (AMD EPYC, Intel Xeon).", "a search of a guest's sites and forms on the learned potential PET-MAD (240 atoms): 122 s on 16 vCPUs (AMD EPYC).", "r²SCAN runs of the wide cell without a guest, in the DFT code, 2 runs (240 atoms): 131 to 528 s each on 16 vCPUs (AMD EPYC, AMD EPYC 9755).", "r²SCAN relaxation and single point of a guest at one site, in the DFT code, 5 runs (240 atoms): 1,883 to 5,994 s each on 16 vCPUs (AMD EPYC, Intel Xeon).", "HSE06 single points on r²SCAN's structures, in the DFT code (240 atoms): 117 s on one H100.", "PBEsol search for the perfect crystal's volume, in the DFT code (2 atoms): 4 s on 8 vCPUs (AMD EPYC).", "PBEsol single points on r²SCAN's structures, in the DFT code, 3 runs (240 atoms): 1,240 to 1,664 s each on 16 vCPUs (AMD EPYC 9755, Intel Xeon 6975P-C)."]}